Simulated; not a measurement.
{"material": "I4/mcm CoSn₂(100) on Fm-3m Rb₂TeCl₆(111)", "family": "metals on semiconductors and insulators", "design": {"substrate": "Rb2TeCl6", "film": "CoSn2", "fit": 1}, "method": "One abrupt interface between two stoichiometric slabs in vacuum, at 0 K, with the film strained to the substrate. Each crystal was relaxed beforehand in r²SCAN+rVV10 in VASP. The learned potential PET-MAD ranked its faces and endings, and with D3 chose the arrangement, and but for a ferromagnet set the film's thinning and inner displacements and each slab's far face, which DFT holds as they are. r²SCAN+rVV10 in our DFT code (PAW, 480 eV, dipole correction) relaxed up to 6 Å on each side of the interface, and the same atoms of each slab alone, for up to three pairs of endings. The values are those of the pair with the highest work of separation less what its two cuts cost in the potential. Band edges are those of the unstrained bulk crystals in HSE06, plus any spin–orbit shift from r²SCAN in VASP, lined up by the atoms' potentials in each slab's middle, and followed to the interface along any field there.", "check_against_measurements": {"summary": "The barriers were compared with published measurements on 249 pairs, whatever face was measured and with a pair's two barriers related by its measured gap, and were 0.45 eV off for electrons and 0.53 for holes (root mean square), with the largest misses on wide gaps. Their differences between two substrates under one metal beat predicting none, though for electrons only narrowly without the gaps of over 5 eV, but those between two metals on one substrate didn't: they were 0.44 eV off against 0.38, though 70% of those measured at 0.2 eV or more had the right sign. The works were compared with those of 62 pairs, mostly from liquid drops on ceramics or glass and then raised by 28% (the median by which the solid metals' calculated surface energies exceed their liquids' measured surface tensions), and were 0.76 J/m² too high on average, most of all on nitrides, SiC and diamond, and their differences were worse than predicting none (1.04 against 0.54 J/m²). The dipole is unchecked. Where two metals' barriers were calculated to differ by 0.65 eV or more, the measured difference was typically a third of that, so a ranking of metals is the calculation's, and may not hold in real contacts. The 25 electron barriers that were calculated at 0.6 eV or less, with 1.5 eV or more for holes, were 0.5 eV too low on average. About a fifth of the library was added after this comparison: most of its magnets, ordered alloys and semimetals, every crystal of over 24 atoms, and those with Pr, Nd or a noble gas. Eleven electron barriers with those metals, seven of them Cr's, were then 0.77 eV off, or 0.43 without Cr on BN, which was 2.2 eV too low. Three more were stopped unfinished.", "properties": {"electron barrier": {"bar": "missed, with an error in a change of substrate of 0.63 eV, against a bar of 0.40 and 1.31 for predicting no change", "least_change_taken_as_resolved": "0.65 eV"}, "hole barrier": {"bar": "missed, with an error in a change of substrate of 0.80 eV, against a bar of 0.40 and 1.71 for predicting no change", "least_change_taken_as_resolved": "0.8 eV"}}, "failed": {"a barrier's change between two metals on one substrate": "an error of 0.44 eV, against a bar of 0.40 and 0.38 for predicting no change", "work of separation": "an error in a change of 1.04 J/m², against a bar of 0.45 and 0.54 for predicting no change"}}, "known_limit": "Against measurements of liquid metals on crystals with a gap, this method's works of separation did worse than predicting no change. They are those of ideal, clean faces, and can be many times the measured ones, above all on diamond, SiC and nitrides. Our DFT code often warns that a k-mesh, which is shifted off Γ, lacks the crystal's symmetry. For 107 bulk crystals with that warning, the HSE06 gaps were within 0.1 eV of VASP's. Its effect on the slabs is untested.", "warnings": ["Nothing tests whether the two crystals would react, or whether this interface could be grown. Other faces, endings or oxygen contents can give very different values."], "substrate": {"formula": "Rb2TeCl6", "space_group": "Fm-3m", "lattice_lengths_A": [10.144, 10.144, 10.144], "face": "(111)", "cells_in_the_ending": 1, "outer_planes_before_relaxing": "RbCl₃, Te at 1.5 Å, RbCl₃ at 2.9 Å", "hse06_gap_eV": 3.07, "spin_orbit_coupling_included": true, "bare_ionisation_energy_eV": 6.5, "bare_electron_affinity_eV": 3.42}, "film": {"formula": "CoSn2", "space_group": "I4/mcm", "lattice_lengths_A": [6.29, 6.29, 5.416], "face": "(100)", "cells_in_the_ending": 1, "outer_planes_before_relaxing": "Sn₂, Co₂ at 1.0 Å, Sn₂ at 2.1 Å", "bare_work_function_eV": 4.43}, "fit": "4 cells of CoSn₂(100) on 3 of Rb₂TeCl₆(111), with [012] along [1-21], in 133.7 Å² and 204 atoms; the film is strained by −0.7% and −1.2% in the plane and +0.6% along its normal", "values": {"electron_barrier_eV": 0.73, "hole_barrier_eV": 2.34, "work_of_separation_J_per_m2": 0.24, "shortest_distance_across_A": 3.5, "interface_dipole_eV": 0.28}, "standard_errors": {}, "definitions": {"electron_barrier_eV": "The substrate's conduction edge less the Fermi level.", "hole_barrier_eV": "The Fermi level less the substrate's valence edge.", "work_of_separation_J_per_m2": "The energy to part the interface into two relaxed slabs, with the film still strained.", "shortest_distance_across_A": "The shortest distance between an atom of the substrate and one of the film.", "interface_dipole_eV": "How far joining raises the film's levels against the substrate's, from where a common vacuum level puts them."}, "search": ["the learned potential PET-MAD, with D3's dispersion, relaxed 32 placings, and has a work of separation of 0.27 J/m² for this one", "Rb₂TeCl₆ ends, before relaxing and in one cell of its face, in RbCl₃, Te at 1.5 Å, RbCl₃ at 2.9 Å", "CoSn₂ ends, before relaxing and in one cell of its face, in Sn₂, Co₂ at 1.0 Å, Sn₂ at 2.1 Å"], "other_endings": [], "bonding": "shortest distance across 3.50 Å (Sn–Cl, the film's atom first); contacts within 1.17 times their covalent radii and 0.7 Å of both atoms' shortest: Sn–Rb 3.0 per nm² at 3.77–3.97 Å", "structure": {"cell_A": [[0.0, 12.424, 0.0], [-10.759, -6.212, 0.0], [0.0, 0.0, 50.4]], "symbols": "Cl Cl Cl Rb Te Rb Cl Cl Cl Cl Cl Cl Rb Te Rb Cl Cl Cl Cl Cl Cl Rb Te Rb Cl Cl Cl Cl Cl Cl Rb Te Rb Cl Cl Cl Cl Cl Cl Rb Te Rb Cl Cl Cl Cl Cl Cl Rb Te Rb Cl Cl Cl Cl Cl Cl Rb Te Rb Cl Cl Cl Cl Cl Cl Rb Te Rb Cl Cl Cl Cl Cl Cl Rb Te Rb Cl Cl Cl Cl Cl Cl Rb Te Rb Cl Cl Cl Cl Cl Cl Rb Te Rb Cl Cl Cl Cl Cl Cl Rb Te Rb Cl Cl Cl Sn Sn Co Co Sn Sn Sn Sn Co Co Sn Sn Sn Sn Co Co Sn Sn Sn Sn Co Co Sn Sn Sn Sn Co Co Sn Sn Sn Sn Co Co Sn Sn Sn Sn Co Co Sn Sn Sn Sn Co Co Sn Sn Sn Sn Co Co Sn Sn Sn Sn Co Co Sn Sn Sn Sn Co Co Sn Sn Sn Sn Co Co Sn Sn Sn Sn Co Co Sn Sn Sn Sn Co Co Sn Sn Sn Sn Co Co Sn Sn Sn Sn Co Co Sn Sn", "substrate_atoms": 108, "positions_from_the_learned_potential_A": [[-1.82, 1.06, 7.55], [-3.58, 4.11, 7.54], [-5.34, 1.06, 7.55], [-7.17, 4.14, 7.82], [-3.58, 6.21, 8.96], [-3.59, 2.07, 10.53], [-8.97, 5.18, 10.49], [-7.17, 2.05, 10.49], [-5.36, 5.18, 10.49], [-5.38, 3.11, 13.43], [-7.17, 6.21, 13.43], [-8.96, 3.11, 13.43], [-3.59, 6.21, 13.43], [-3.59, 2.07, 14.9], [-7.17, 4.14, 16.36], [-1.79, 1.03, 16.36], [-3.59, 4.14, 16.36], [-5.38, 1.03, 16.36], [-8.97, 5.18, 19.29], [-7.17, 2.07, 19.29], [-5.38, 5.18, 19.29], [-3.59, 2.07, 19.29], [-7.17, 4.14, 20.75], [-3.59, 6.21, 22.22], [-5.38, 3.1, 22.22], [-3.59, 0.0, 22.22], [-1.8, 3.1, 22.22], [-1.79, 1.0, 25.16], [-3.55, 4.17, 25.16], [-5.4, 1.03, 25.22], [-7.17, 4.1, 25.05], [-7.18, -0.02, 26.72], [-3.54, 2.11, 27.83], [-8.96, 5.14, 28.13], [-7.22, 2.09, 28.17], [-5.45, 5.1, 28.07], [-5.41, 7.27, 7.55], [-7.17, -2.1, 7.54], [-8.93, -5.15, 7.55], [-10.75, -2.07, 7.82], [-7.17, 0.0, 8.96], [-7.17, 8.28, 10.53], [-1.8, 5.18, 10.49], [-10.76, -4.16, 10.49], [-8.95, -1.03, 10.49], [-8.97, -3.1, 13.43], [0.0, 6.21, 13.43], [-1.79, 3.11, 13.43], [-7.17, -0.0, 13.43], [-7.17, 8.28, 14.9], [-0.0, 4.14, 16.36], [-5.38, 7.25, 16.36], [-7.17, -2.07, 16.36], [-8.97, 7.25, 16.36], [-1.8, 5.18, 19.29], [-0.0, 2.07, 19.29], [-8.96, -1.03, 19.29], [-7.17, 8.28, 19.29], [-0.0, 4.14, 20.75], [-7.17, -0.0, 22.22], [-8.96, -3.11, 22.22], [-7.17, 6.22, 22.22], [-5.38, 9.32, 22.22], [-5.39, 7.2, 25.17], [-7.15, -2.07, 25.2], [-9.03, -5.18, 25.16], [-10.75, -2.05, 25.05], [-0.03, 12.39, 26.66], [-7.28, 8.19, 27.81], [-1.79, 5.17, 28.18], [-0.06, 2.06, 28.17], [-9.01, -1.09, 28.15], [-9.0, 1.06, 7.55], [-10.75, 4.11, 7.54], [-1.76, 7.28, 7.55], [-3.58, 10.35, 7.82], [-10.75, 6.21, 8.96], [-10.76, 2.07, 10.53], [-5.39, -1.03, 10.49], [-3.58, 8.27, 10.49], [-1.77, 11.4, 10.49], [-1.8, 9.32, 13.43], [-3.59, -0.0, 13.43], [-5.38, -3.1, 13.43], [-0.0, 12.42, 13.43], [-0.0, 8.28, 14.9], [-3.59, -2.07, 16.36], [-8.96, 1.03, 16.36], [-0.0, 10.36, 16.36], [-1.8, 7.25, 16.36], [-5.38, -1.03, 19.29], [-3.59, 8.28, 19.29], [-1.79, 11.39, 19.29], [-0.0, 8.28, 19.29], [-3.59, 10.35, 20.75], [-0.0, 12.42, 22.22], [-1.79, 9.32, 22.22], [0.0, 6.22, 22.22], [-8.97, 3.1, 22.22], [-8.95, 1.0, 25.19], [-10.74, 4.15, 25.15], [-1.84, 7.27, 25.2], [-3.62, -2.08, 25.05], [-3.61, 6.2, 26.69], [-0.03, 8.28, 27.83], [-5.36, -1.05, 28.18], [-3.71, 8.29, 28.16], [-1.86, 11.27, 28.04], [-2.01, 2.38, 42.85], [-6.2, 3.07, 42.86], [-4.11, 2.73, 41.47], [-2.76, 0.39, 41.47], [-5.28, 0.5, 40.95], [-2.94, 4.95, 40.94], [-5.74, 3.34, 39.59], [-2.49, 2.11, 39.6], [-5.46, -1.16, 38.59], [-6.8, 1.17, 38.59], [-1.2, -0.25, 37.56], [-4.33, 1.05, 37.56], [-1.64, 2.6, 36.5], [-6.58, 2.86, 36.5], [-4.11, 2.73, 35.46], [-2.77, 0.4, 35.46], [-5.17, 0.57, 34.48], [-3.05, 4.9, 34.47], [-5.63, 3.4, 33.1], [-2.59, 2.06, 33.13], [-5.45, -1.15, 32.62], [-6.8, 1.17, 32.6], [-0.83, -0.02, 31.21], [-4.77, 0.78, 31.16], [-7.39, -0.72, 42.85], [-0.82, 6.18, 42.86], [-9.49, -0.38, 41.47], [-8.14, -2.71, 41.47], [-10.65, -2.61, 40.95], [-8.32, 1.85, 40.94], [-0.36, 6.45, 39.59], [-7.87, -0.99, 39.6], [-0.08, 1.95, 38.59], [-1.42, 4.28, 38.59], [-6.58, -3.35, 37.56], [-9.71, -2.06, 37.56], [-7.02, -0.51, 36.5], [-1.2, 5.97, 36.5], [-9.49, -0.38, 35.45], [-8.15, -2.71, 35.46], [-10.55, -2.54, 34.47], [-8.43, 1.79, 34.47], [-0.26, 6.51, 33.11], [-7.97, -1.06, 33.08], [-0.08, 1.95, 32.6], [-1.42, 4.28, 32.59], [-6.13, -3.07, 31.15], [-10.12, -2.3, 31.17], [-10.08, 3.94, 42.85], [-3.51, -1.59, 42.86], [-1.42, 10.49, 41.47], [-0.07, 8.16, 41.47], [-2.59, 8.26, 40.95], [-0.25, 0.29, 40.94], [-3.05, -1.32, 39.59], [-10.56, 3.67, 39.6], [-2.77, 6.61, 38.59], [-4.11, 8.94, 38.59], [-9.27, 1.31, 37.56], [-1.64, 8.81, 37.56], [-9.71, 4.15, 36.5], [-3.89, -1.8, 36.5], [-1.42, 10.49, 35.45], [-0.08, 8.16, 35.46], [-2.48, 8.32, 34.46], [-0.36, 0.23, 34.48], [-2.94, -1.26, 33.12], [-10.65, 3.6, 33.1], [-2.77, 6.61, 32.58], [-4.11, 8.95, 32.6], [-8.82, 1.54, 31.15], [-2.1, 8.57, 31.14], [-4.7, 7.04, 42.85], [-8.89, -4.69, 42.86], [-6.8, 7.39, 41.47], [-5.45, 5.05, 41.47], [-7.97, 5.16, 40.95], [-5.63, -2.81, 40.94], [-8.43, -4.42, 39.59], [-5.18, 6.77, 39.6], [-8.15, 3.5, 38.59], [-9.49, 5.83, 38.59], [-3.89, 4.41, 37.56], [-7.02, 5.7, 37.56], [-4.33, 7.26, 36.5], [-9.27, -4.91, 36.5], [-6.81, 7.38, 35.46], [-5.46, 5.06, 35.45], [-7.86, 5.22, 34.46], [-5.75, -2.88, 34.48], [-8.32, -4.36, 33.12], [-5.29, 6.72, 33.08], [-8.14, 3.5, 32.58], [-9.5, 5.84, 32.59], [-3.47, 4.65, 31.17], [-7.45, 5.45, 31.15]], "relaxed_positions_A": [[-1.82, 1.06, 7.55], [-3.58, 4.11, 7.54], [-5.34, 1.06, 7.55], [-7.17, 4.14, 7.82], [-3.58, 6.21, 8.96], [-3.59, 2.07, 10.53], [-8.97, 5.18, 10.49], [-7.17, 2.05, 10.49], [-5.36, 5.18, 10.49], [-5.38, 3.11, 13.43], [-7.17, 6.21, 13.43], [-8.96, 3.11, 13.43], [-3.59, 6.21, 13.43], [-3.59, 2.07, 14.9], [-7.17, 4.14, 16.36], [-1.79, 1.03, 16.36], [-3.59, 4.14, 16.36], [-5.38, 1.03, 16.36], [-8.97, 5.18, 19.29], [-7.17, 2.07, 19.29], [-5.38, 5.18, 19.29], [-3.59, 2.07, 19.29], [-7.17, 4.14, 20.75], [-3.59, 6.21, 22.22], [-5.38, 3.1, 22.22], [-3.59, 0.0, 22.22], [-1.8, 3.1, 22.22], [-1.79, 1.02, 25.1], [-3.55, 4.16, 25.12], [-5.38, 1.03, 25.12], [-7.17, 4.11, 25.12], [-7.16, -0.01, 26.66], [-3.55, 2.1, 27.8], [-9.0, 5.12, 28.09], [-7.14, 2.11, 28.07], [-5.44, 5.13, 28.01], [-5.41, 7.27, 7.55], [-7.17, -2.1, 7.54], [-8.93, -5.15, 7.55], [-10.75, -2.07, 7.82], [-7.17, 0.0, 8.96], [-7.17, 8.28, 10.53], [-1.8, 5.18, 10.49], [-10.76, -4.16, 10.49], [-8.95, -1.03, 10.49], [-8.97, -3.1, 13.43], [0.0, 6.21, 13.43], [-1.79, 3.11, 13.43], [-7.17, 0.0, 13.43], [-7.17, 8.28, 14.9], [0.0, 4.14, 16.36], [-5.38, 7.25, 16.36], [-7.17, -2.07, 16.36], [-8.97, 7.25, 16.36], [-1.8, 5.18, 19.29], [0.0, 2.07, 19.29], [-8.96, -1.03, 19.29], [-7.17, 8.28, 19.29], [0.0, 4.14, 20.75], [-7.17, 0.0, 22.22], [-8.96, -3.11, 22.22], [-7.17, 6.22, 22.22], [-5.38, 9.32, 22.22], [-5.39, 7.21, 25.11], [-7.17, -2.07, 25.14], [-9.0, -5.2, 25.12], [-10.75, -2.06, 25.14], [-0.04, 12.39, 26.62], [-7.26, 8.2, 27.78], [-1.74, 5.21, 28.08], [-0.05, 2.07, 28.09], [-8.96, -1.07, 28.1], [-9.0, 1.06, 7.55], [-10.75, 4.11, 7.54], [-1.76, 7.28, 7.55], [-3.58, 10.35, 7.82], [-10.75, 6.21, 8.96], [-10.76, 2.07, 10.53], [-5.39, -1.03, 10.49], [-3.58, 8.27, 10.49], [-1.77, 11.4, 10.49], [-1.8, 9.32, 13.43], [-3.59, -0.0, 13.43], [-5.38, -3.1, 13.43], [0.0, 12.42, 13.43], [0.0, 8.28, 14.9], [-3.59, -2.07, 16.36], [-8.96, 1.03, 16.36], [0.0, 10.36, 16.36], [-1.8, 7.25, 16.36], [-5.38, -1.03, 19.29], [-3.59, 8.28, 19.29], [-1.79, 11.39, 19.29], [0.0, 8.28, 19.29], [-3.59, 10.35, 20.75], [0.0, 12.42, 22.22], [-1.79, 9.32, 22.22], [0.0, 6.22, 22.22], [-8.97, 3.1, 22.22], [-8.97, 1.02, 25.14], [-10.75, 4.15, 25.09], [-1.83, 7.29, 25.14], [-3.63, -2.08, 25.11], [-3.61, 6.21, 26.64], [-0.01, 8.28, 27.8], [-5.34, -1.06, 28.06], [-3.71, 8.3, 28.07], [-1.88, 11.29, 27.96], [-2.02, 2.38, 42.92], [-6.21, 3.07, 42.93], [-4.12, 2.72, 41.54], [-2.77, 0.39, 41.54], [-5.28, 0.5, 41.02], [-2.95, 4.95, 41.01], [-5.74, 3.34, 39.66], [-2.49, 2.11, 39.66], [-5.46, -1.16, 38.65], [-6.81, 1.17, 38.65], [-1.21, -0.25, 37.62], [-4.34, 1.04, 37.62], [-1.64, 2.6, 36.57], [-6.59, 2.86, 36.57], [-4.12, 2.73, 35.51], [-2.77, 0.4, 35.51], [-5.18, 0.57, 34.51], [-3.06, 4.89, 34.5], [-5.64, 3.39, 33.17], [-2.59, 2.06, 33.19], [-5.46, -1.15, 32.62], [-6.81, 1.17, 32.62], [-0.82, -0.02, 31.24], [-4.76, 0.8, 31.2], [-7.4, -0.73, 42.92], [-0.83, 6.17, 42.93], [-9.5, -0.38, 41.54], [-8.15, -2.71, 41.54], [-10.66, -2.61, 41.02], [-8.33, 1.84, 41.01], [-0.36, 6.44, 39.66], [-7.87, -1.0, 39.66], [-0.08, 1.95, 38.65], [-1.43, 4.28, 38.65], [-6.59, -3.36, 37.62], [-9.72, -2.06, 37.62], [-7.02, -0.51, 36.57], [-1.21, 5.96, 36.57], [-9.5, -0.38, 35.5], [-8.15, -2.71, 35.51], [-10.55, -2.54, 34.5], [-8.44, 1.78, 34.5], [-0.27, 6.51, 33.17], [-7.97, -1.06, 33.14], [-0.08, 1.95, 32.62], [-1.42, 4.28, 32.62], [-6.16, -3.1, 31.21], [-10.13, -2.3, 31.2], [-10.09, 3.93, 42.92], [-3.52, -1.59, 42.93], [-1.43, 10.49, 41.54], [-0.08, 8.16, 41.54], [-2.59, 8.26, 41.02], [-0.26, 0.29, 41.01], [-3.05, -1.32, 39.66], [-10.56, 3.66, 39.66], [-2.77, 6.61, 38.65], [-4.12, 8.94, 38.65], [-9.28, 1.3, 37.62], [-1.65, 8.81, 37.62], [-9.71, 4.15, 36.57], [-3.9, -1.8, 36.57], [-1.43, 10.49, 35.5], [-0.08, 8.16, 35.52], [-2.48, 8.33, 34.5], [-0.36, 0.23, 34.51], [-2.95, -1.26, 33.16], [-10.65, 3.6, 33.17], [-2.78, 6.6, 32.61], [-4.11, 8.94, 32.62], [-8.86, 1.55, 31.19], [-2.07, 8.56, 31.19], [-4.71, 7.04, 42.92], [-8.9, -4.7, 42.93], [-6.81, 7.38, 41.54], [-5.46, 5.05, 41.54], [-7.97, 5.16, 41.02], [-5.64, -2.82, 41.01], [-8.43, -4.43, 39.66], [-5.18, 6.77, 39.66], [-8.15, 3.5, 38.65], [-9.5, 5.83, 38.65], [-3.9, 4.41, 37.62], [-7.03, 5.7, 37.62], [-4.33, 7.25, 36.57], [-9.28, -4.91, 36.57], [-6.8, 7.38, 35.51], [-5.46, 5.05, 35.5], [-7.86, 5.22, 34.5], [-5.75, -2.88, 34.51], [-8.33, -4.37, 33.18], [-5.28, 6.72, 33.16], [-8.14, 3.5, 32.61], [-9.5, 5.83, 32.62], [-3.48, 4.63, 31.21], [-7.44, 5.46, 31.2]], "largest_force_eV_per_A": 0.014}, "run_times": ["structure search with the learned potential PET-MAD and D3 (204 atoms): 442 s on 16 vCPUs (AMD EPYC).", "r²SCAN+rVV10 potentials and edges of a bulk crystal in our DFT code (9 atoms): 5 s on 16 vCPUs (AMD EPYC).", "HSE06 band edges of a bulk crystal in our DFT code (9 atoms): 7 s on 16 vCPUs (AMD EPYC).", "r²SCAN+rVV10 relaxation of a slab in our DFT code, 3 runs (96 to 204 atoms): 73 to 1,030 s each on 16 vCPUs (AMD EPYC, Intel Xeon).", "r²SCAN+rVV10 single point of a slab in our DFT code (204 atoms): 490 s on 60 vCPUs (AMD EPYC).", "r²SCAN+rVV10 single point of a slab in our DFT code, 2 runs (96 to 108 atoms): 149 to 468 s each on 16 vCPUs (AMD EPYC, Intel Xeon)."]}